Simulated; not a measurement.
{"formula": "Y6CSe5", "space_group": "C2/m", "property": "plasma frequency and Fermi velocity", "method": {"name": "r²SCAN", "program": "The DFT code and BoltzTraP2 26.3.1", "known_error": "In our tests on 28 metals, its plasma frequencies missed the measured ones by 13% in the median and were mostly too high, most of all in the magnets Fe and FeSn, at 1.7 and 2.6 times the measured."}, "notes": ["BoltzTraP2 interpolated the bands from 595 irreducible k-points. The sums over the Fermi surface are at 300 K, without spin–orbit coupling. The plasma frequency is Drude's, unscreened. All electrons are taken to have one mean free path λ, which isn't calculated. Correlations that make electrons heavier are left out."], "values": {"plasma_frequency_eV": 3.65, "rms_fermi_velocity_1e5_m_per_s": 5.38, "resistivity_times_mean_free_path_1e-16_ohm_m2": 20.6, "lowest_plasma_frequency_eV": 3.49, "highest_plasma_frequency_eV": 3.77, "resistivity_times_mean_free_path_along_best_axis_1e-16_ohm_m2": 19.8, "resistivity_times_mean_free_path_along_worst_axis_1e-16_ohm_m2": 22.4}, "structure": {"cell": {"a": 6.963, "b": 12.036, "c": 6.937, "beta": 109.43}, "sites": [["Y", "4i", 0.2202, 0, 0.773], ["Y", "8j", 0.2221, 0.1483, 0.2228], ["C", "2a", 0, 0, 0], ["Se", "2d", 0, 0.5, 0.5], ["Se", "4g", 0, 0.3343, 0], ["Se", "4h", 0, 0.1743, 0.5]], "relaxed_in": "r²SCAN", "starting_structure": "a guess, made by putting other elements into another crystal's structure, and relaxing or resizing it with learned potentials"}, "ground_state": {"method": "r²SCAN", "program": "dft", "energy_above_hull_meV_per_atom": 0, "magnetic_order": "none"}, "notes_on_the_results": {"notes": ["The plasma frequency is 3.77 eV along a, 3.70 along b and 3.49 normal to the ab plane, with a root mean square of 3.65. On their own k-mesh, these sums have 0.40 states per eV and atom at the Fermi level.", "The resistivity times λ is 22.4 × 10⁻¹⁶ Ω m² at 6° from c and 19.8 across that direction, with a harmonic mean of 20.6."]}, "run_times": {"this_property": ["r²SCAN single point with band energies, 5 runs (12 atoms, 192 k-points): from 18 s (bands at 94 k-points) to 32 s (bands at 595 k-points) on 16 vCPUs (AMD EPYC), summing to 2.2 min.", "BoltzTraP2, band interpolation and Boltzmann transport, 3 runs (12 atoms, 4 bands): from 4 s (228 irreducible k-points) to 5 s (94 irreducible k-points) on 4 vCPUs (AMD EPYC), summing to 13 s.", "Together these used 36 vCPU-minutes."]}}